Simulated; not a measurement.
{"title": "Ordered monolayers of R–SH (R = pentafluorophenyl) on bare Rh(111)", "method": "Plane-wave PAW DFT in VASP 6.6.1, at 0 K with no vibrations. rev-vdW-DF2 relaxed the structures, and r²SCAN+rVV10, optB88-vdW and BEEF-vdW are single points on those. The three vdW-DFs use VASP's recommended PAW datasets at 500 eV, and r²SCAN+rVV10 harder ones at 600 eV. The single points have real-space projectors, a dipole correction and on a metal a finer mesh of k-points than the relaxations. Smearing is Gaussian, of 0.15 eV on a metal and otherwise 0.03, and energies are extrapolated to none. At each density, rigid molecules with extended chains were packed from random starts, the learned potential PET-MAD-S with D3 relaxed and varied the best of those, and DFT relaxed the lowest few. The free molecule is the lowest of up to four conformers, with its chain extended. Further searches started with a ring lying flat on the face, and at each density also with an upright molecule beside it. That one had to stay bound to the face.", "known_errors": "This kind of calculation missed our marks against measured monolayers, each of which was compared at its measured density, or else at the one with the lowest energy per molecule. For 33 layers the change of work function was off by 0.5 to 0.6 eV (69 to 87%, by the functional), mostly too negative, which is about as poor as guessing one value. Only 8 of those were measured from a clean face, and there rev-vdW-DF2 was off by 0.4 eV (56%). The tilts of 22 were off by 23° (109%), mostly too large. The thicknesses of 13 were off by 18%, and the densities of 18 by 19%, both mostly too small. The energies are unchecked. A second, harder search of 55 random layers found a packing over 0.1 eV lower for 3 of them, by up to 0.3 eV (16%). It moved their changes of work function, which depend strongly on the packing, by about 0.14 eV (12%) on average, and by up to 1.6 eV. Finer k-points moved 16 layers' energies by at most 0.02 eV (0.3% on average). The layer is a perfect crystal with at most three molecules in its cell, on a flat face. So small a cell can space the heads unevenly, which overstates a layer's crowding. A real layer has disordered chains, domains and pinholes, and may rebuild the face, as thiolates do on Cu, Ag and Au by binding adatoms. The search started from the stated form of the head, with acidic protons free to move, so another form may be lower. No barrier to forming the layer, or to its falling apart, was calculated. The energies leave out the entropy that a gas loses on binding, and any solvent, so they don't by themselves say which density forms. ", "face": {"name": "bare Rh(111)", "made": "The slab was cut from the bulk crystal, with 4 atomic layers. The lowest 2 are held at the bulk's places. It keeps the lattice constants of r²SCAN+rVV10, and was relaxed again in each layer's own cell.", "caveat": "In r²SCAN+rVV10 this slab is slightly lower with weak magnetic moments, which are probably an artefact of the functional."}, "molecule": {"formula": "C₆HF₅S", "smiles": "Sc1c(F)c(F)c(F)c(F)c1F", "R": "pentafluorophenyl"}, "equation": "R–SH → RS* + ½ H₂", "notation": "* marks what is on the face, and a negative energy is downhill from the clean face and the gas. A tilt is from the face's normal, and the thickness runs from the clean face's highest atom to each molecule's highest, both other than H, and is averaged over the cell's molecules. The change of work function is that of the vacuum level over the face, against that under the slab.", "layers": [{"molecules_per_nm²": 4.02, "area_per_molecule_Å²": 24.9, "molecules_in_the_cell": 2, "k_points": "5×8", "energy_of_the_equation_per_molecule_eV": {"rev-vdW-DF2": -2.05, "r²SCAN+rVV10": -2.4, "optB88-vdW": -2.14, "BEEF-vdW": -1.69}, "energy_per_area_in_rev-vdW-DF2_eV_per_nm²": -8.3, "change_of_work_function_eV": {"rev-vdW-DF2": -0.31, "r²SCAN+rVV10": -0.3, "optB88-vdW": -0.22, "BEEF-vdW": -0.06}, "work_function_of_the_clean_slab_eV": {"rev-vdW-DF2": 5.45, "r²SCAN+rVV10": 5.25, "optB88-vdW": 5.45, "BEEF-vdW": 5.36}, "tilt_of_each_tail_degrees": [1, 1], "thickness_Å": 7.6, "each_molecule's_bonds_to_the_face_Å": ["S–Rh 2.26, S–Rh 2.26, S–Rh 2.27", "S–Rh 2.26, S–Rh 2.26, S–Rh 2.27"], "packings_relaxed_with_the_potential": 74, "DFT's_other_packings_above_it_eV_per_molecule": [0.04, 0.04]}, {"molecules_per_nm²": 3.22, "area_per_molecule_Å²": 31.1, "molecules_in_the_cell": 2, "k_points": "5×6", "energy_of_the_equation_per_molecule_eV": {"rev-vdW-DF2": -2.29, "r²SCAN+rVV10": -2.71, "optB88-vdW": -2.2, "BEEF-vdW": -1.32}, "energy_per_area_in_rev-vdW-DF2_eV_per_nm²": -7.4, "change_of_work_function_eV": {"rev-vdW-DF2": 0.0, "r²SCAN+rVV10": 0.04, "optB88-vdW": 0.08, "BEEF-vdW": 0.24}, "work_function_of_the_clean_slab_eV": {"rev-vdW-DF2": 5.46, "r²SCAN+rVV10": 5.25, "optB88-vdW": 5.47, "BEEF-vdW": 5.37}, "tilt_of_each_tail_degrees": [86, 9], "thickness_Å": 5.4, "each_molecule's_bonds_to_the_face_Å": ["C–Rh 2.06, C–Rh 2.07, C–Rh 2.10, C–Rh 2.11, C–Rh 2.14, C–Rh 2.24, S–Rh 2.26, S–Rh 2.32, S–Rh 2.95", "S–Rh 2.24, S–Rh 2.27, S–Rh 2.38"], "packings_relaxed_with_the_potential": 72, "DFT's_other_packings_above_it_eV_per_molecule": [0.15, 0.17, 0.18], "doubts": ["Some of these results are doubtful; see the notes after them."], "notes_on_the_results": {"doubts": ["A ring has leant over, and binds the metal through its own carbons, so its values are unlike an upright layer's, which in BEEF-vdW is often the lower."]}}, {"molecules_per_nm²": 2.68, "area_per_molecule_Å²": 37.3, "molecules_in_the_cell": 2, "k_points": "5×5", "energy_of_the_equation_per_molecule_eV": {"rev-vdW-DF2": -2.77, "r²SCAN+rVV10": -3.19, "optB88-vdW": -2.68, "BEEF-vdW": -1.87}, "energy_per_area_in_rev-vdW-DF2_eV_per_nm²": -7.4, "change_of_work_function_eV": {"rev-vdW-DF2": 0.05, "r²SCAN+rVV10": 0.1, "optB88-vdW": 0.12, "BEEF-vdW": 0.28}, "work_function_of_the_clean_slab_eV": {"rev-vdW-DF2": 5.45, "r²SCAN+rVV10": 5.24, "optB88-vdW": 5.46, "BEEF-vdW": 5.36}, "tilt_of_each_tail_degrees": [86, 20], "thickness_Å": 5.2, "each_molecule's_bonds_to_the_face_Å": ["C–Rh 2.08, C–Rh 2.09, C–Rh 2.10, C–Rh 2.12, C–Rh 2.13, C–Rh 2.15, S–Rh 2.29, S–Rh 2.39, S–Rh 2.96", "S–Rh 2.26, S–Rh 2.26, S–Rh 2.36"], "packings_relaxed_with_the_potential": 56, "doubts": ["Some of these results are doubtful; see the notes after them."], "notes_on_the_results": {"doubts": ["A ring has leant over, and binds the metal through its own carbons, so its values are unlike an upright layer's, which in BEEF-vdW is often the lower."]}}], "between_the_densities": {"molecules_per_nm²_with_the_lowest_energy_per_molecule": {"rev-vdW-DF2": 2.68, "r²SCAN+rVV10": 2.68, "optB88-vdW": 2.68, "BEEF-vdW": 2.68}, "one_density_is_within_0.05_eV_of_the_lowest_in_every_method": true, "energy_of_each_added_molecule_eV": {"from 2.68 to 3.22 per nm²": {"rev-vdW-DF2": 0.1, "r²SCAN+rVV10": -0.3, "optB88-vdW": 0.2, "BEEF-vdW": 1.4}, "from 3.22 to 4.02 per nm²": {"rev-vdW-DF2": -1.1, "r²SCAN+rVV10": -1.2, "optB88-vdW": -1.9, "BEEF-vdW": -3.2}}, "note": "An added molecule's energy is a small difference between two layers, which magnifies their errors several times."}, "structure_of_one_layer": {"molecules_per_nm²": 4.02, "cell_Å": [[-8.036, 4.639, 0.0], [-2.679, -4.639, 0.0], [0.0, 0.0, 30.0]], "atoms_Å": ["Rh -8.04 1.55 1.00 held", "Rh -6.70 0.77 3.19 held", "Rh -5.36 -0.00 5.38", "Rh -4.01 -0.78 7.50", "Rh -2.68 -3.09 1.00 held", "Rh -9.37 0.77 3.19 held", "Rh -8.03 -0.00 5.38", "Rh -6.69 -0.75 7.59", "Rh -6.70 3.87 1.00 held", "Rh -5.36 3.09 3.19 held", "Rh -4.01 2.32 5.34", "Rh -2.64 1.53 7.59", "Rh -1.34 -0.77 1.00 held", "Rh -8.04 3.09 3.19 held", "Rh -6.69 2.31 5.38", "Rh -5.38 1.53 7.59", "Rh -4.02 -0.77 1.00 held", "Rh -2.68 -1.55 3.19 held", "Rh -1.33 -2.32 5.34", "Rh -8.00 1.53 7.59", "Rh -6.70 -0.77 1.00 held", "Rh -5.36 -1.55 3.19 held", "Rh -4.01 -2.32 5.38", "Rh -2.70 -3.11 7.59", "Rh -2.68 1.55 1.00 held", "Rh -1.34 0.77 3.19 held", "Rh 0.00 0.00 5.38", "Rh -6.69 3.86 7.50", "Rh -5.36 1.55 1.00 held", "Rh -4.02 0.77 3.19 held", "Rh -2.67 0.00 5.38", "Rh -1.33 -0.74 7.59", "S -6.70 -2.33 9.21", "C -6.73 -2.29 10.99", "C -5.64 -1.77 11.71", "F -4.56 -1.29 11.05", "C -5.64 -1.74 13.10", "F -4.58 -1.24 13.77", "C -6.74 -2.23 13.80", "F -6.74 -2.20 15.14", "C -7.83 -2.75 13.11", "F -8.90 -3.22 13.79", "C -7.82 -2.78 11.72", "F -8.90 -3.29 11.08", "S -9.37 2.33 9.21", "C -9.42 2.33 10.99", "C -9.54 3.53 11.72", "F -9.64 4.72 11.08", "C -9.57 3.52 13.11", "F -9.69 4.68 13.79", "C -9.47 2.32 13.81", "F -9.50 2.31 15.15", "C -9.35 1.12 13.10", "F -9.26 -0.05 13.77", "C -9.33 1.14 11.71", "F -9.21 -0.04 11.05"]}, "run_times": ["rev-vdW-DF2 relaxation of a molecule in VASP, with the learned potential PET-MAD-S choosing the steps (13 atoms): 239 s on 32 vCPUs (AMD EPYC).", "single points of a molecule in VASP, in rev-vdW-DF2, optB88-vdW, BEEF-vdW (13 atoms): 351 s on 32 vCPUs (AMD EPYC).", "single points of a molecule in VASP, in r²SCAN+rVV10 (13 atoms): 213 s on 32 vCPUs (AMD EPYC).", "rev-vdW-DF2 relaxation of a molecule in VASP, with the learned potential PET-MAD-S choosing the steps (2 atoms): 160 s on 8 vCPUs (AMD EPYC).", "single points of a molecule in VASP, in rev-vdW-DF2, optB88-vdW, BEEF-vdW (2 atoms): 206 s on 8 vCPUs (AMD EPYC).", "single points of a molecule in VASP, in r²SCAN+rVV10 (2 atoms): 183 s on 8 vCPUs (AMD EPYC).", "search over packings with the learned potential PET-MAD-S and D3, 5 runs (56 to 72 atoms): 232 to 791 s each on 32 vCPUs (AMD EPYC, Intel Xeon).", "rev-vdW-DF2 relaxation in VASP, with the learned potential PET-MAD-S choosing the steps, 8 runs (56 to 72 atoms): 1,546 to 3,832 s each on 32 vCPUs (AMD EPYC, Intel Xeon).", "rev-vdW-DF2 relaxation in VASP, with the learned potential PET-MAD-S choosing the steps, 14 runs (24 to 48 atoms): 981 to 4,941 s each on 16 vCPUs (AMD EPYC, Intel Xeon).", "single points in VASP, in rev-vdW-DF2, optB88-vdW, BEEF-vdW, 6 runs (56 to 72 atoms): 3,421 to 6,117 s each on 32 vCPUs (AMD EPYC).", "single points in VASP, in rev-vdW-DF2, optB88-vdW, BEEF-vdW, 6 runs (32 to 48 atoms): 3,352 to 7,709 s each on 16 vCPUs (AMD EPYC, Intel Xeon).", "single points in VASP, in r²SCAN+rVV10, 6 runs (32 to 72 atoms): 6,445 to 15,071 s each on 32 vCPUs (AMD EPYC, Intel Xeon).", "single points in VASP, in rev-vdW-DF2, with spin, 3 runs (56 to 72 atoms): 1,438 to 2,512 s each on 32 vCPUs (AMD EPYC).", "search over packings with the learned potential PET-MAD-S and D3, 2 runs (36 atoms): 141 to 197 s each on 16 vCPUs (AMD EPYC, Intel Xeon)."]}